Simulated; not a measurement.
{"series": "Mg at the grain boundaries of W (bcc)", "what_changes": "the boundary", "about": "These values are gathered from the members' own records, and the series may have further members that aren't given here. A pair of members is compared in the methods that have both. The methods disagree on it if two put it in opposite orders, each by more than any stated margin, and it's otherwise too close to tell if one is within that margin. Signs are counted likewise. A percentage is null where the mean size is within the margin. Agreement between methods doesn't show that they're right.", "quantities": [{"quantity": "segregation energy, in eV: the guest's lowest form at the boundary less its lowest in the bulk, so negative where it's bound", "methods_and_checks": ["r²SCAN relaxations, from a learned potential's search, with the other methods as single points on those structures, scaled to their own lattices. They're at 0 K, with one guest in a small periodic cell. In our tests on 14 cases in metals, twice the area moved the lowest segregation energy by 0.04 eV on average (6% of the mean size, and at most 0.20 eV), and the change in the work of separation by 0.05 eV on average (5% of the mean size, and at most 0.39 eV). Harder searches on other potentials found a form over 0.05 eV lower, in the bulk or at the boundary, in none of 40 random cases, and on the faces in 1 of 40. This sort missed its lab check, of segregation energies in metals. Differences between guests' enthalpies in one metal were off by 0.43 eV, or 139% of their measured size. The median of three of our higher-energy boundaries stood for a polycrystal. Ours is the lowest site's energy at 0 K, while a measurement is made hot, and averages over many sites."], "members": [{"member": "Σ3 (112)[1-10] symmetric tilt boundary", "r²SCAN": -0.12, "PBEsol": -0.04, "RPBE": -0.07}, {"member": "Σ5 (310)[001] symmetric tilt boundary", "r²SCAN": -0.29, "PBEsol": -0.23, "RPBE": -0.23}, {"member": "Σ3 (111)[1-10] symmetric tilt boundary", "r²SCAN": -0.77, "PBEsol": -0.64, "RPBE": -0.67}, {"member": "Σ9 (114)[1-10] symmetric tilt boundary", "r²SCAN": -1.36, "PBEsol": -1.28, "RPBE": -1.29}, {"member": "Σ5 (210)[001] symmetric tilt boundary", "r²SCAN": -0.9, "PBEsol": -0.73, "RPBE": -0.8}], "agreement": {"margin": 0.05, "all methods": {"on_each_member's_sign": {"agree": 4, "disagree": 0, "too_close_to_tell": 1}, "on_each_pair's_order": {"agree": 10, "disagree": 0}}, "PBEsol against r²SCAN": {"on_each_member's_sign": {"agree": 4, "disagree": 0, "too_close_to_tell": 1}, "on_each_pair's_order": {"agree": 10, "disagree": 0}, "mean_difference": 0.104, "mean_absolute_difference_as_percent_of_the_mean_size": 15.1, "mean_absolute_difference_in_changes_between_members_as_percent_of_their_mean_size": 8.7}, "RPBE against r²SCAN": {"on_each_member's_sign": {"agree": 5, "disagree": 0}, "on_each_pair's_order": {"agree": 10, "disagree": 0}, "mean_difference": 0.076, "mean_absolute_difference_as_percent_of_the_mean_size": 11.0, "mean_absolute_difference_in_changes_between_members_as_percent_of_their_mean_size": 4.5}}}, {"quantity": "change in the ideal work of separation, in eV for each guest, when the boundary is parted into two free faces, with the guest in its lowest form on or just under either face", "methods_and_checks": ["r²SCAN relaxations, from a learned potential's search, with the other methods as single points on those structures, scaled to their own lattices. They're at 0 K, with one guest in a small periodic cell. In our tests on 14 cases in metals, twice the area moved the lowest segregation energy by 0.04 eV on average (6% of the mean size, and at most 0.20 eV), and the change in the work of separation by 0.05 eV on average (5% of the mean size, and at most 0.39 eV). Harder searches on other potentials found a form over 0.05 eV lower, in the bulk or at the boundary, in none of 40 random cases, and on the faces in 1 of 40. This sort passed its lab check, of the sign of a guest's effect on cohesion in metals. Most of those measurements are loose, and the size of the change is unchecked."], "members": [{"member": "Σ3 (112)[1-10] symmetric tilt boundary", "r²SCAN": -2.06, "PBEsol": -2.15, "RPBE": -1.93}, {"member": "Σ5 (310)[001] symmetric tilt boundary", "r²SCAN": -2.57, "PBEsol": -2.59, "RPBE": -2.39}, {"member": "Σ3 (111)[1-10] symmetric tilt boundary", "r²SCAN": -1.58, "PBEsol": -1.66, "RPBE": -1.44}, {"member": "Σ9 (114)[1-10] symmetric tilt boundary", "r²SCAN": -1.38, "PBEsol": -1.41, "RPBE": -1.2}, {"member": "Σ5 (210)[001] symmetric tilt boundary", "r²SCAN": -2.04, "PBEsol": -2.21, "RPBE": -1.92}], "agreement": {"margin": 0.05, "all methods": {"on_each_member's_sign": {"agree": 5, "disagree": 0}, "on_each_pair's_order": {"agree": 9, "disagree": 0, "too_close_to_tell": 1}}, "PBEsol against r²SCAN": {"on_each_member's_sign": {"agree": 5, "disagree": 0}, "on_each_pair's_order": {"agree": 9, "disagree": 0, "too_close_to_tell": 1}, "mean_difference": -0.078, "mean_absolute_difference_as_percent_of_the_mean_size": 4.0, "mean_absolute_difference_in_changes_between_members_as_percent_of_their_mean_size": 12.6}, "RPBE against r²SCAN": {"on_each_member's_sign": {"agree": 5, "disagree": 0}, "on_each_pair's_order": {"agree": 9, "disagree": 0, "too_close_to_tell": 1}, "mean_difference": 0.15, "mean_absolute_difference_as_percent_of_the_mean_size": 7.8, "mean_absolute_difference_in_changes_between_members_as_percent_of_their_mean_size": 5.9}}}]}